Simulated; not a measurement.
{"subject": "a clean grain boundary", "material": "NiSi2 (fluorite)", "boundary": "Σ21 (4-21)[11-2] symmetric tilt boundary", "method": "Plane-wave PAW DFT in our DFT code, at 0 K, without vibrations or spin–orbit coupling. The cell is a periodic bicrystal of 126 atoms, with two equivalent boundaries about 13 Å apart. r²SCAN relaxed its atoms (to 0.01 eV/Å, from a shaken start in place of the program's test for saddles) and its third vector, with the other two held at r²SCAN's bulk lattice. The boundary's energy is the bicrystal's excess over the perfect crystal, on the same k-points in the plane. The work of separation is the energy to part one boundary into two faces in the same repeat, so it has no plastic work and no larger reconstruction. The faces are as the cut leaves them, and may keep part of the boundary. r²SCAN relaxed the faces on a coarser mesh, and their energy is on the bicrystal's. The values in PBEsol and RPBE are single points on r²SCAN's structures, scaled evenly to each method's own bulk volume. The bicrystal's mesh has 60 k-points, a Gaussian smearing of 0.15 eV is extrapolated to none, and the smooth cutoff's middle is 480 eV in r²SCAN, 450 eV in PBEsol and 450 eV in RPBE. The search for lower electronic states was on for these energies.", "search": "Potentials only proposed the structures. 990 trials, many with annealing, varied the grains' slide and the boundary's number of atoms, in repeats of up to 2 coincidence cells, at the crystal's own composition. Most ran on the learned potential NEP89, and the learned potential PET-MAD ranked the best. The first two searches, which were independent, ended on the same energy. r²SCAN relaxed 5 candidates, and this is the lowest that ended soundly, or the simplest within 0.003 J/m² plus 0.7% of it. The cut is the weakest that the potential found among 111 flat and wavy ones.", "lab_check": "Our energies of conducting compounds' boundaries have no lab check, as we found no usable measurement.", "our_tests": "These are of samples from all our crystals. Of 62 boundaries searched again, about three times as long and from other seeds, 4 fell by 3 to 5% in energy and no other by over 1%. In 30, grains 1.7 times as thick changed the energy by 1.3% on average (at most 6.5%), and the excess volume by 0.03 Å (10% of its mean). Relaxing 13 again, with no symmetry and the program's own tolerances and test for saddles, left 12 within 0.5%, while one grain of the other transformed. On six, VASP's r²SCAN was within 3% of our DFT code's in the work of separation, and in the energy within 4%, or 0.003 J/m² for a twin of 0.02.", "doubts": ["Its work of separation is an upper bound, as a larger repeat or a further search may find a weaker cut."], "geometry": {"relation": "The upper grain is the lower one turned by 180° about the boundary's normal.", "disorientation_deg": 44.4, "lower_grain's_directions": {"x": "[11-2]", "y": "[132]"}, "r²SCAN_lattice_constants_A": [5.386, 5.386, 5.386], "in_series": ["symmetric tilt about [11-2], at 44.4° (the tilt angle, which is 0° on (1-10))"]}, "boundary_energy_J_m2": {"r²SCAN": 1.07, "PBEsol": 0.99, "RPBE": 0.891}, "work_of_separation_J_m2": {"r²SCAN": 1.7, "PBEsol": 2.03, "RPBE": 1.27}, "agreement": "The methods agree on the sign of the boundary's energy, and span 17% of r²SCAN's value. The methods agree on the sign of the work of separation, and span 45% of r²SCAN's value.", "r²SCAN_form": {"about": "A bond joins unlike atoms within 2.92 Å, so any between like atoms go uncounted. An atom is disturbed if its nearest shells, of twelve or more atoms, lie, as a root mean square, over a tenth of the shortest bond from their places in either grain. A hole's radius is the distance from its middle to the nearest nucleus. Counts are for one boundary.", "excess_volume_A3_per_A2": 0.26, "repeat_in_coincidence_cells": 1, "repeat's_area_A2": 66.5, "the_boundary's_plane_is": "no mirror or glide plane", "disturbed_atoms_per_nm2": 52.7, "net_bonds_missing_per_nm2": 7.5, "bonds_cut_in_separation_per_nm2": 18.1, "shortest_distances_A": {"bicrystal": {"Ni–Ni": 2.41, "Ni–Si": 2.21, "Si–Si": 2.44}, "bulk": {"Ni–Ni": 3.81, "Ni–Si": 2.33, "Si–Si": 2.69}}, "roomiest_hole's_radius_A": {"bicrystal": 2.34, "bulk": 2.33}}, "r²SCAN_sites": {"about": "The 12 most disturbed of the boundary's unlike sites, and then the bulk's.", "columns": ["element", "height_over_the_boundary_A", "in_each_repeat", "bonds", "shortest_bond_A", "mean_bond_A", "voronoi_volume_A3", "bader_charge_e"], "rows": [["Si", -0.28, 1, 3, 2.28, 2.4, 15.1, 0.26], ["Si", -0.05, 1, 3, 2.29, 2.35, 14.7, 0.18], ["Si", -0.27, 1, 3, 2.21, 2.3, 14.1, 0.34], ["Ni", -0.36, 1, 7, 2.23, 2.3, 11.8, -0.99], ["Ni", -0.33, 1, 9, 2.25, 2.48, 12.3, -0.49], ["Si", 0.83, 1, 3, 2.34, 2.39, 14.8, 0.32], ["Si", -0.33, 1, 5, 2.38, 2.47, 16.0, 0.42], ["Ni", 0.71, 1, 7, 2.23, 2.42, 12.8, -0.57], ["Si", -1.17, 1, 3, 2.25, 2.3, 13.9, 0.34], ["Si", -1.1, 1, 3, 2.25, 2.3, 15.6, 0.38], ["Ni", -1.51, 1, 7, 2.22, 2.31, 10.9, -0.92], ["Si", 1.03, 1, 4, 2.3, 2.39, 14.9, 0.42], ["Ni", "bulk", null, 8, 2.33, 2.33, 11.0, -0.98], ["Si", "bulk", null, 4, 2.33, 2.33, 14.0, 0.49]]}, "r²SCAN_other_forms": [{"repeat_in_coincidence_cells": 2, "boundary_energy_J_m2": 1.104, "excess_volume_A3_per_A2": 0.36}, {"repeat_in_coincidence_cells": 1, "boundary_energy_J_m2": 1.123, "excess_volume_A3_per_A2": 0.28}], "r²SCAN_structure": {"about": "The relaxed bicrystal, in Cartesian Å. One boundary lies at z = 12.60, and the other at about 0.", "cell": [[6.597, 0.0, 0.0], [0.0, 10.076, 0.0], [0.0, 0.0, 25.195]], "atoms": ["Ni 0.62 2.35 0.71", "Si 2.96 2.96 0.83", "Si 5.70 7.97 1.03", "Ni 1.21 8.84 1.46", "Si 0.29 4.54 1.48", "Si 3.50 9.49 1.67", "Ni 2.49 5.10 1.84", "Si 4.66 5.90 2.02", "Si 1.45 0.90 2.19", "Ni 3.66 1.56 2.56", "Si 5.87 2.28 2.62", "Si 2.37 7.28 2.71", "Ni 4.59 7.99 3.12", "Si 3.56 3.72 3.30", "Si 0.18 8.75 3.42", "Ni 5.76 4.47 3.54", "Si 1.37 5.15 3.84", "Si 4.70 0.10 3.93", "Ni 0.29 0.86 4.26", "Si 2.48 1.56 4.50", "Si 5.72 6.56 4.52", "Ni 1.31 7.26 4.86", "Si 0.22 3.03 5.03", "Si 3.50 7.99 5.11", "Ni 2.41 3.72 5.36", "Si 4.62 4.45 5.58", "Si 1.37 9.45 5.64", "Ni 3.56 0.09 5.99", "Si 5.74 0.84 6.25", "Si 2.40 5.83 6.33", "Ni 4.60 6.54 6.58", "Si 3.48 2.28 6.82", "Si 0.21 7.25 6.88", "Ni 5.66 3.03 7.08", "Si 1.27 3.70 7.39", "Si 4.65 8.71 7.43", "Ni 0.25 9.44 7.65", "Si 2.42 0.09 8.01", "Si 5.66 5.13 8.09", "Ni 1.27 5.79 8.41", "Si 0.15 1.52 8.52", "Si 3.49 6.53 8.65", "Ni 2.32 2.28 8.85", "Si 4.53 3.02 9.11", "Si 1.34 8.02 9.14", "Ni 3.55 8.69 9.44", "Si 5.72 9.43 9.72", "Si 2.31 4.35 10.00", "Ni 4.51 5.14 10.18", "Si 3.37 0.77 10.29", "Si 0.19 5.79 10.46", "Ni 5.56 1.49 10.47", "Si 1.14 2.22 10.88", "Ni 0.26 8.04 11.08", "Si 4.63 7.32 11.13", "Si 5.70 3.62 11.43", "Si 2.44 8.74 11.50", "Ni 2.14 0.76 12.24", "Ni 1.09 4.26 12.26", "Si 6.48 0.03 12.27", "Si 3.53 4.33 12.32", "Si 4.19 1.92 12.33", "Si 1.32 6.64 12.55", "Ni 5.98 7.73 13.31", "Si 3.64 7.12 13.42", "Si 0.90 2.11 13.62", "Ni 5.39 1.24 14.06", "Si 6.31 5.54 14.08", "Si 3.10 0.58 14.27", "Ni 4.10 4.97 14.43", "Si 1.94 4.18 14.61", "Si 5.14 9.18 14.78", "Ni 2.94 8.52 15.16", "Si 0.73 7.80 15.22", "Si 4.22 2.80 15.31", "Ni 2.01 2.09 15.71", "Si 3.04 6.36 15.90", "Si 6.41 1.32 16.02", "Ni 0.84 5.61 16.14", "Si 5.23 4.93 16.44", "Si 1.90 9.98 16.53", "Ni 6.31 9.21 16.86", "Si 4.12 8.52 17.10", "Si 0.88 3.52 17.12", "Ni 5.28 2.82 17.45", "Si 6.38 7.05 17.63", "Si 3.10 2.08 17.71", "Ni 4.18 6.35 17.96", "Si 1.98 5.63 18.18", "Si 5.23 0.63 18.24", "Ni 3.04 9.99 18.59", "Si 0.86 9.23 18.85", "Si 4.19 4.25 18.93", "Ni 2.00 3.53 19.18", "Si 3.12 7.80 19.42", "Si 6.39 2.83 19.48", "Ni 0.93 7.05 19.67", "Si 5.33 6.37 19.98", "Si 1.95 1.37 20.02", "Ni 6.34 0.64 20.25", "Si 4.18 9.99 20.60", "Si 0.94 4.95 20.69", "Ni 5.32 4.29 21.01", "Si 6.45 8.56 21.11", "Si 3.11 3.55 21.25", "Ni 4.27 7.80 21.44", "Si 2.07 7.06 21.71", "Si 5.25 2.05 21.74", "Ni 3.05 1.39 22.04", "Si 0.88 0.65 22.32", "Si 4.28 5.73 22.59", "Ni 2.08 4.93 22.78", "Si 3.23 9.31 22.88", "Si 6.41 4.29 23.06", "Ni 1.04 8.59 23.07", "Si 5.45 7.85 23.47", "Ni 6.34 2.04 23.68", "Si 1.96 2.75 23.72", "Si 0.90 6.45 24.03", "Si 4.16 1.34 24.09", "Ni 4.45 9.31 24.83", "Ni 5.51 5.81 24.86", "Si 0.12 10.05 24.86", "Si 3.06 5.75 24.92", "Si 2.41 8.16 24.92", "Si 5.28 3.44 25.15"]}, "run_times": ["search for the boundary's low forms, on the learned potential NEP89 (in LAMMPS) and the learned potential PET-MAD, 2 runs: 1,383 to 1,520 s each on 16 vCPUs (AMD EPYC).", "r²SCAN relaxation of the bulk, in our DFT code (3 atoms): 19 s on 16 vCPUs (AMD EPYC).", "r²SCAN relaxation of one form of the boundary, with single points of it and of the perfect crystal, in our DFT code, 4 runs (126 atoms): 363 to 664 s each on 16 vCPUs (AMD EPYC).", "r²SCAN relaxation of one form of the boundary, with single points of it and of the perfect crystal, in our DFT code (252 atoms): 815 s on 32 vCPUs (AMD EPYC).", "r²SCAN single points of the bicrystal and the perfect crystal, in our DFT code, 3 runs (126 to 252 atoms): 600 to 1,518 s each on 32 vCPUs (AMD EPYC, Intel Xeon).", "search for the weakest cut, on the learned potential PET-MAD (126 atoms): 144 s on 16 vCPUs (AMD EPYC).", "r²SCAN relaxation and single point of the cleaved cell, in our DFT code (126 atoms): 805 s on 32 vCPUs (AMD EPYC).", "PBEsol relaxation of the bulk, in our DFT code (3 atoms): 17 s on 16 vCPUs (AMD EPYC).", "PBEsol single points of the bicrystal and the perfect crystal, in our DFT code (126 atoms): 535 s on 16 vCPUs (Intel Xeon).", "PBEsol single point of the cleaved cell, in our DFT code (126 atoms): 318 s on 32 vCPUs (AMD EPYC).", "RPBE relaxation of the bulk, in our DFT code (3 atoms): 24 s on 16 vCPUs (AMD EPYC).", "RPBE single points of the bicrystal and the perfect crystal, in our DFT code (126 atoms): 388 s on 16 vCPUs (AMD EPYC).", "RPBE single point of the cleaved cell, in our DFT code (126 atoms): 392 s on 32 vCPUs (AMD EPYC)."]}